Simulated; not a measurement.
{"property": "energy of slip along a plane", "host": "AlP", "host_structure": "zinc-blende", "slip": "slip by 1/2[1 -1 0] on (1 1 0)", "series": ["The slip by 1/2[1 -1 0] on (1 1 0) in zinc-blende crystals", "Slip in zinc-blende AlP"], "definition": "It's the generalised stacking-fault energy: the excess over the perfect crystal, for each unit of area, as the crystal above a plane slips on that below. Its highest value is the unstable fault energy, and isn't a dislocation's Peierls barrier. On the straight path the atoms and the cell relax only along the normal. Its second half mirrors its first. On the free path they also relax sideways, at right angles to the vector. No atom relaxes along the vector, and the plane keeps its smallest cell, so a lower route may exist.", "method": "r²SCAN, with plane waves and PAW, in a leaning periodic cell of 22 atoms with no vacuum, and one slip plane in its 21 Å. The learned potential PET-MAD mapped 143 shifts, up to 1.4 Å to either side of the straight path. Its lowest route gave the free path's starts. The plane waves faded out smoothly about a cutoff of 300 eV, with Gaussian smearing of 0.05 eV, and energies are taken to zero width. It was relaxed on 7×5×1 (generalised) k-points, and its energy is on 12×9×1 (generalised). The DFT code's search for lower electronic states ran on each final structure, and included magnetic ones. HSE06, PBEsol and LDA repeated the highest points as single points on r²SCAN's structures, at 300, 300 and 300 eV. The structures were scaled by 0.998 for PBEsol and 0.992 for LDA, which brings the pure host to that functional's own volume. HSE06 took the coarser mesh, and its energies add r²SCAN's change from that to the finer one. There is no spin–orbit coupling, and no vibration or temperature. Neighbours are listed out to 2.89 Å, or to 1.22 times the nearest one's distance if that is more.", "known_errors": "The energy of slip hasn't been checked against measurements. Cells half as long again moved six curves' tops by 0.3% on average. A search on a wider grid, with about four times the points, found no lower unbroken path for any of 20 curves drawn at random.", "geometry_r2SCAN": {"vector_in_the_printed_cells_ang": [3.874, 0.0, 0.0], "its_length_ang": 3.874, "gap_between_the_atomic_planes_ang": 1.937}, "straight_path": {"highest_energy_mJ_per_m2": {"r2SCAN": 1791, "HSE06": 1774, "PBEsol": 1501, "LDA": 1546}, "agreement": "The methods agree on the sign. They span 290, or 18% of their mean size.", "its_share_of_the_vector": 0.5, "steepest_slope_r2SCAN_GPa": 15.33, "curve_r2SCAN": {"share_of_the_vector": [0.071, 0.143, 0.214, 0.286, 0.357, 0.429, 0.5], "energy_mJ_per_m2": [53.8, 216, 487, 854, 1273, 1637, 1791], "restoring_stress_GPa": [3.89, 7.84, 11.66, 14.65, 15.0, 10.33, 0.0], "expansion_along_the_normal_ang": [-0.01, -0.04, -0.1, -0.16, -0.22, -0.24, -0.24], "gap_on_the_mesh_eV": [1.94, 1.95, 1.84, 1.67, 1.33, 0.8, 0.55], "shortest_distance_across_the_plane_ang": ["P–Al 2.38", "Al–P 2.40", "Al–P 2.43", "P–Al 2.50", "Al–P 2.60", "Al–P 2.75", "P–Al 2.94"]}, "at_the_highest_point_r2SCAN": {"on_the_coarser_mesh_mJ_per_m2": 1790, "nearest_inequivalent_atoms": [{"element": "Al", "height_ang": -4.71, "neighbours_ang": "3 P at 2.372, 1 P at 2.377", "bader_charge_e": 2.21}, {"element": "Al", "height_ang": -2.78, "neighbours_ang": "1 P at 2.351, 3 P at 2.373", "bader_charge_e": 2.2}, {"element": "P", "height_ang": -2.77, "neighbours_ang": "1 Al at 2.358, 2 Al at 2.372, 1 Al at 2.377", "bader_charge_e": -2.2}, {"element": "P", "height_ang": -0.87, "neighbours_ang": "1 Al at 2.351, 2 Al at 2.372", "bader_charge_e": -2.13}, {"element": "Al", "height_ang": -0.85, "neighbours_ang": "1 P at 2.358, 2 P at 2.372", "bader_charge_e": 2.12}, {"element": "Al", "height_ang": 0.87, "neighbours_ang": "1 P at 2.358, 2 P at 2.372", "bader_charge_e": 2.12}], "cell_ang": [[3.874, 0.0, 0.0], [0.0, 5.478, 0.0], [0.0, -2.739, 21.069]], "atoms_ang": ["Al 1.937 2.739 1.099", "P 0.000 4.109 1.095", "Al 0.000 0.000 3.031", "P 1.937 1.370 3.039", "Al 1.937 2.739 4.975", "P 0.000 4.109 4.962", "Al 0.000 0.000 6.903", "P 1.937 1.370 6.918", "Al 1.937 2.739 8.837", "P 0.000 4.109 8.814", "Al 1.937 0.000 10.553", "P 0.000 1.370 10.576", "Al 0.000 2.739 12.487", "P 1.937 -1.370 12.472", "Al 1.937 0.000 14.415", "P 0.000 1.370 14.428", "Al 0.000 2.739 16.359", "P 1.937 -1.370 16.351", "Al 1.937 0.000 18.291", "P 0.000 1.370 18.295", "Al 0.000 2.739 20.230", "P 1.937 -1.370 20.230"]}}, "free_path": {"highest_energy_mJ_per_m2": {"r2SCAN": 1734, "HSE06": 1715, "PBEsol": 1404, "LDA": 1448}, "agreement": "The methods agree on the sign. They span 330, or 21% of their mean size.", "its_share_of_the_vector": 0.5, "curve_r2SCAN": {"share_of_the_vector": [0.071, 0.143, 0.214, 0.286, 0.357, 0.429, 0.5, 0.571, 0.643, 0.714, 0.786, 0.857, 0.929], "energy_mJ_per_m2": [54.5, 216, 482, 839, 1240, 1582, 1734, 1582, 1240, 839, 482, 216, 54.5], "restoring_stress_GPa": [3.9, 7.76, 11.4, 14.11, 14.2, 9.79, 0.0, -9.79, -14.2, -14.11, -11.4, -7.76, -3.9], "expansion_along_the_normal_ang": [-0.01, -0.03, -0.08, -0.13, -0.2, -0.28, -0.3, -0.28, -0.2, -0.13, -0.08, -0.03, -0.01], "move_to_the_side_ang": [-0.01, 0.0, 0.0, 0.0, 0.0, 0.0, -0.01, 0.0, 0.0, 0.0, 0.0, 0.0, -0.01], "gap_on_the_mesh_eV": [1.94, 1.94, 1.83, 1.67, 1.28, 0.61, 0.14, 0.61, 1.28, 1.67, 1.83, 1.94, 1.94], "shortest_distance_across_the_plane_ang": ["P–Al 2.38", "P–Al 2.39", "P–Al 2.42", "P–Al 2.47", "P–Al 2.54", "Al–P 2.62", "P–Al 2.78", "Al–P 2.62", "P–Al 2.54", "P–Al 2.47", "P–Al 2.42", "P–Al 2.39", "P–Al 2.38"]}, "at_the_highest_point_r2SCAN": {"on_the_coarser_mesh_mJ_per_m2": 1734, "nearest_inequivalent_atoms": [{"element": "Al", "height_ang": -2.72, "neighbours_ang": "1 P at 2.348, 3 P at 2.367", "bader_charge_e": 2.21}, {"element": "P", "height_ang": -2.7, "neighbours_ang": "1 Al at 2.361, 2 Al at 2.367, 1 Al at 2.383", "bader_charge_e": -2.19}, {"element": "P", "height_ang": -0.8, "neighbours_ang": "1 Al at 2.348, 2 Al at 2.473, 2 Al at 2.780", "bader_charge_e": -2.13}, {"element": "Al", "height_ang": -0.69, "neighbours_ang": "1 P at 2.361, 2 P at 2.473, 2 P at 2.781", "bader_charge_e": 2.12}, {"element": "Al", "height_ang": 0.8, "neighbours_ang": "1 P at 2.361, 2 P at 2.474, 2 P at 2.780", "bader_charge_e": 2.12}, {"element": "P", "height_ang": 0.9, "neighbours_ang": "1 Al at 2.347, 2 Al at 2.474, 2 Al at 2.781", "bader_charge_e": -2.13}], "cell_ang": [[3.874, 0.0, 0.0], [0.0, 5.478, 0.0], [0.0, -2.745, 21.006]], "atoms_ang": ["Al 1.937 2.757 1.137", "P 0.000 4.126 1.130", "Al 0.000 0.017 3.063", "P 1.937 1.387 3.079", "Al 1.937 2.764 5.015", "P 0.000 4.124 4.992", "Al 0.000 0.004 6.931", "P 1.937 1.364 6.944", "Al 1.937 2.598 8.957", "P 0.000 4.132 8.851", "Al 1.937 -0.142 10.442", "P 0.000 1.393 10.547", "Al 0.000 2.741 12.468", "P 1.937 -1.377 12.454", "Al 1.937 0.022 14.383", "P 0.000 1.382 14.406", "Al 0.000 2.753 16.335", "P 1.937 -1.356 16.320", "Al 1.937 0.012 18.262", "P 0.000 1.381 18.268", "Al 0.000 2.751 20.202", "P 1.937 -1.357 20.202"]}}, "perfect_crystal_r2SCAN": {"space_group": "F-43m (216)", "unstrained_cell_to_which_the_indices_refer": {"a_ang": 5.478, "b_ang": 5.478, "c_ang": 5.478, "alpha": 90.0, "beta": 90.0, "gamma": 90.0}, "bulk_modulus_at_fixed_shape_and_sites_GPa": 90, "unstrained_gap_eV": 1.92, "atoms": [{"element": "Al", "neighbours_ang": "4 P at 2.372", "bader_charge_e": 2.21}, {"element": "P", "neighbours_ang": "4 Al at 2.372", "bader_charge_e": -2.21}]}, "run_times": ["r²SCAN relaxation of the perfect crystal, in the DFT code (2 atoms): 7 s on 8 vCPUs (AMD EPYC).", "a search of paths of slip on the learned potential PET-MAD (14 atoms): 39 s on 16 vCPUs (AMD EPYC).", "r²SCAN single points of the perfect crystal, in the DFT code (22 atoms): 67 s on 8 vCPUs (AMD EPYC 9755).", "r²SCAN relaxations and single points along a slip, in the DFT code, 3 runs (22 atoms): 48 to 1,757 s each on 16 vCPUs (Intel Xeon, Intel Xeon 6975P-C).", "HSE06 single points on r²SCAN's structures, in the DFT code (22 atoms): 103 s on 16 vCPUs (Intel Xeon 6975P-C).", "PBEsol search for the perfect crystal's volume, in the DFT code (2 atoms): 6 s on 8 vCPUs (Intel Xeon).", "PBEsol single points on r²SCAN's structures, in the DFT code (22 atoms): 44 s on 16 vCPUs (Intel Xeon 6975P-C).", "LDA search for the perfect crystal's volume, in the DFT code (2 atoms): 8 s on 8 vCPUs (Intel Xeon).", "LDA single points on r²SCAN's structures, in the DFT code (22 atoms): 42 s on 16 vCPUs (AMD EPYC 9755)."]}